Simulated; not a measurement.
{"formula": "Ba4GdTc3O12", "space_group": "C2/m", "property": "magnetic ground state among collinear orders", "method": {"name": "r²SCAN", "program": "dft", "known_error": "On compounds whose moments are Gd's in our tests, it told rightly whether a magnet has a net moment or is an antiferromagnet in 74 of 88, and gave a net moment to 14 of the 68 antiferromagnets. Its competing phases and elements may have used any of our builds. Put on one zero, their energies agreed within 0.13 meV per atom in nine of ten, but about one magnetic run in fifty ended in another state."}, "notes": ["The moments are spins alone, and a site's is that within a sphere whose radius is about 0.4 of its atom's shortest bond. That holds only a third to three quarters of a 4d or 5d ion's spin.", "A label such as Tc1 counts that element's sites, in the structure's order.", "Without a U, r²SCAN can turn an insulating oxide or halide with moments into a metal.", "r²SCAN can give a metal moments that are too large, or that the real one lacks, and can choose the wrong order."], "caution": "Some of these results are doubtful; see the notes after them.", "values": {"magnetic_order": "antiferromagnetic", "kind_of_order_is_decided_in_this_method": false, "net_moment_μB_per_formula_unit": 0.0, "site_moments_μB": {"Gd": [6.82, -6.82], "Tc1": [1.4, -1.4], "Tc2": [1.13, -1.13], "O4": [0.03, -0.03], "O3": [0.04, -0.04], "O1": [0.09, -0.09]}, "list_of_orders": [{"order": "spins opposed in all of the Tc–Tc pairs at 2.52 Å, none at 5.81 Å and all of the Gd–Tc pairs at 4.16 Å", "energy_meV_per_magnetic_atom": -31}, {"order": "the ground state's order (spins opposed in all of the Tc–Tc pairs at 2.52 Å, 2/3 at 5.81 Å and 1/3 of the Gd–Tc pairs at 4.16 Å)", "energy_meV_per_magnetic_atom": -21}, {"order": "spins opposed in all of the Tc–Tc pairs at 2.52 Å, all at 5.81 Å and half of the Gd–Tc pairs at 4.16 Å", "energy_meV_per_magnetic_atom": -20}, {"order": "Gd opposed to Tc (spins opposed in none of the Tc–Tc pairs at 2.52 Å, none at 5.81 Å and all of the Gd–Tc pairs at 4.16 Å)", "energy_meV_per_magnetic_atom": -11.9}, {"order": "parallel spins", "energy_meV_per_magnetic_atom": 0}]}, "structure": {"cell": {"a": 10.338, "b": 5.925, "c": 10.248, "beta": 107.74}, "sites": [["Ba", "4i", 0.1327, 0, 0.3958], ["Ba", "4i", 0.2852, 0, 0.8458], ["Gd", "2a", 0, 0, 0], ["Tc", "2d", 0, 0.5, 0.5], ["Tc", "4i", 0.4042, 0, 0.2381], ["O", "4i", 0.2098, 0, 0.1488], ["O", "4i", 0.3933, 0, 0.6359], ["O", "8j", 0.0622, 0.2664, 0.8746], ["O", "8j", 0.1225, 0.2678, 0.6218]], "relaxed_in": "r²SCAN", "starting_structure": "a guess, made by putting other elements into another crystal's structure, and relaxing or resizing it with learned potentials"}, "ground_state": {"method": "r²SCAN", "program": "dft", "energy_above_hull_meV_per_atom": 24}, "notes_on_the_results": {"notes": ["By their coarse meshes of k-points, the list's energies can be several meV off.", "The crystal's relaxation began in space group R-3m with 20 atoms in the primitive cell, and didn't keep that symmetry.", "The magnetic order is undecided, since the lowest states are too close to rank with confidence. One of them has a net moment of 5.0 μB per formula unit, and the values are for another. Tc spins are opposed in all of the Tc1–Tc2 pairs at 2.56 Å. Gd spins are parallel out to 5.92 Å, and opposed in all of the Gd–Gd pairs at 5.96 Å. The spins form alternating (012) layers, 1.9 Å apart.", "This is the lowest state found from 13 collinear starts. The list's distances and energies, per Gd or Tc atom, are from rougher runs with fewer k-points, on the structure relaxed from parallel spins. With the two compared states relaxed and with the full k-points, this state lies 38 meV per Gd or Tc atom below parallel spins. The order that is lowest in the list ends 1.0 meV per Gd or Tc atom above this one. The list leaves out further states, from −20 up.", "This order drops a symmetry axis through the Tc ions, whose partly filled d level can then take a filling of its orbitals that parallel spins may have missed. So its difference from parallel spins may not be a coupling of the spins, and the order is in doubt.", "The ground state's Fermi level lies about 0.3 eV below a gap of about 0.7 eV, with 2 holes between them for every 40 atoms."]}}